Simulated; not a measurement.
{"formula": "Sr4Rh9Ga5", "space_group": "R-3m", "property": "orbital make-up of the electronic states", "method": {"name": "r²SCAN, with Löwdin's projections of the states", "program": "our DFT code", "known_error": "In our tests on 61 crystals, our DFT code and VASP agreed within 0.05 eV on a centre and 1 point on a share nine times in ten, but another choice of orbitals often changes a share by 10 to 60% of itself, and typically moves a centre by 0.1 eV, or by 0.3 for an early metal's d and 0.7 for a metal's p."}, "notes": ["Our DFT code projects the states on free atoms' orbitals, made orthogonal by Löwdin's method, and our own script averages over energy, so counts and shares are approximate.", "A shell's centre is the mean energy of the middle 80% of its filled states, over all its element's atoms, and its marks are the means around their 10% and 90% points. Its count includes its share of the bonds, so a formally empty shell has one too.", "Energies are from the Fermi level, and states are counted down to −12 eV, or −17 for Ga 4s and Ga 4p. A shell may have gaps between its marks, so its centre is a mean and needn't be a level. Weight in a distant band can pull a mark far out, and the centre too.", "Densities of states are of both spins, and are converged to about 5%, except beside narrow peaks and in dips. Those at the Fermi level are averaged over about 0.1 eV, so beside a steep edge they take in its tail.", "The rest of the states lies in shells that aren't named, such as most elements' outer s, or in no orbital, as between the atoms. Most metals' empty p shells aren't projected on, so their neighbours' counts and shares take in part of that weight.", "The empty d shell of Sr is projected on for the shares, and not for the counts.", "The d shell of Sr is wide enough to take in part of the neighbours' states, so its weight at the Fermi level can be too high."], "values": {"filled_shells": {"Rh 4d": {"electrons_per_atom": 8.5, "centre_eV": -1.98, "lower_mark_eV": -3.7, "upper_mark_eV": -0.7}, "Ga 4s": {"electrons_per_atom": 1.2, "centre_eV": -6.78, "lower_mark_eV": -8.2, "upper_mark_eV": -2.6}, "Ga 4p": {"electrons_per_atom": 2.1, "centre_eV": -3.02, "lower_mark_eV": -5.2, "upper_mark_eV": -0.9}}, "states_at_the_fermi_level_per_eV_per_atom": 0.5, "mean_states_per_eV_per_atom_in_ranges_from_the_fermi_level": {"−1.5 to 0 eV": 1.23, "−0.3 to 0 eV": 0.52, "0 to 0.3 eV": 0.46, "0 to 1.5 eV": 0.38}, "shares_at_the_fermi_level_percent": {"Rh 4d": 61, "Ga 4p": 16, "Sr 4d": 10, "Ga 4s": 3, "the rest": 10}, "states_at_the_fermi_level_per_eV_per_atom_of_its_element": {"Sr 4d": 0.22, "Rh 4d": 0.6, "Ga 4s": 0.053, "Ga 4p": 0.29}}, "structure": {"cell": {"a": 5.673, "c": 35.112}, "sites": [["Sr", "6c", 0, 0, 0.3533], ["Sr", "6c", 0, 0, 0.4497], ["Rh", "9d", 0.5, 0, 0.5], ["Rh", "18h", 0.1662, 0.8338, 0.9417], ["Ga", "3a", 0, 0, 0], ["Ga", "6c", 0, 0, 0.1118], ["Ga", "6c", 0, 0, 0.2215]], "relaxed_in": "r²SCAN", "starting_structure": "a guess, made by putting other elements into another crystal's structure, and relaxing or resizing it with learned potentials"}, "ground_state": {"method": "r²SCAN", "program": "our DFT code", "energy_above_hull_meV_per_atom": 0, "magnetic_order": "none"}, "notes_on_the_results": {"notes": ["Within 1.5 eV of the Fermi level the density of states, per eV and atom and averaged over about 0.1 eV, is highest (1.91) at −0.75 eV. Within 1.5 eV of the Fermi level it is lowest (0.27) at +1.00 eV."]}, "run_times": {"this_property": ["Our DFT code, r²SCAN single point with density of states, 2 runs (18 atoms, 7×7×7 k-mesh, 14×14×14 k-mesh for the density of states): 1.9 to 2.0 min each on 16 vCPUs (Intel Xeon).", "Of these, the runs added for the analysis of the shells (methods run: r²SCAN) used 31 vCPU-minutes.", "Of these, the runs added for the analysis of the Fermi level (methods run: r²SCAN) used 32 vCPU-minutes.", "A calculation may also rest on runs that weren't added for it."]}}